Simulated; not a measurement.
{"material": "F-43m HoAuSn(110) on R-3c AlF₃(10-14)", "family": "junctions of semiconductors and insulators", "design": {"substrate": "AlF3", "film": "HoAuSn", "fit": 1}, "method": "One abrupt interface between two stoichiometric slabs in vacuum, at 0 K, with the film strained to the substrate. Indices are on the axes of each space group's standard setting. Each crystal was relaxed beforehand in r²SCAN+rVV10 in VASP. The learned potential PET-MAD ranked its faces and endings, and with D3 chose the arrangement, and but for magnetic metals and some other magnets set the film's thinning and inner displacements and each slab's far face, which DFT holds as they are. r²SCAN+rVV10 in our DFT code (PAW, 480 eV, dipole correction) relaxed up to 6 Å on each side of the interface, and the same atoms of each slab alone, for up to three pairs of endings. The values are those of the pair with the highest work of separation less the cost of its two cuts, which is the potential's less what the bare slabs gain in DFT. Band edges are those of the unstrained bulk crystals in HSE06, plus any spin–orbit shift from r²SCAN in VASP, lined up by the atoms' potentials in each slab's middle, and followed to the interface along any field there.", "check_against_measurements": {"summary": "The valence offsets were compared with published measurements on 103 pairs, whatever face was measured, and the conduction offsets on 40, many of them derived from measured gaps. They were 0.91 and 0.93 eV off (root mean square). Half of the valence offsets were within 0.38 eV, but 19 missed by over 1 eV, and the worst by 3.9 eV. Sorted afterwards, those with a face that is said to be made neutral by a partly filled plane, or with a warning of a field, did no better than predicting no change, and those with a gap of over 6 eV were about 1.2 eV off. The work and the dipole are unchecked. About a fifth of the library was added after this comparison: most of its magnets, ordered alloys and semimetals, every crystal of over 24 atoms, and those with Pr, Nd or a noble gas.", "properties": {"valence offset": {"bar": "missed, with a mean error in a change of 0.92 eV, against a bar of 0.35 and 1.76 for predicting no change", "least_change_taken_as_resolved": "0.95 eV"}, "conduction offset": {"bar": "missed, with a mean error in a change of 0.70 eV, against a bar of 0.35 and 1.42 for predicting no change", "least_change_taken_as_resolved": "0.95 eV"}}}, "known_limit": "Where our DFT code holds a lanthanide's 4f shell in the core, it uses pslibrary's PAW files with an added f projector. That projector was set by agreement with VASP, so a repeat in VASP isn't wholly independent. Our DFT code often warns that a k-mesh, which is shifted off Γ, lacks the crystal's symmetry. For 107 bulk crystals with that warning, the HSE06 gaps were within 0.1 eV of VASP's. Its effect on the slabs is untested.", "warnings": ["The 4f electrons of Ho are held in the core, as for a trivalent atom, by pslibrary's PAW files with an added f projector that was set by agreement with VASP.", "Nothing tests how far the two crystals would react in time, or whether this interface could be grown. Other faces, endings or oxygen contents can give very different values."], "caution": "Some of these results are doubtful; see the notes after them.", "substrate": {"formula": "AlF3", "space_group": "R-3c", "lattice_lengths_A": [4.795, 4.795, 12.48], "face": "(10-14)", "cells_in_the_ending": 1, "outer_planes_before_relaxing": "F₂, Al₂F₂ at 1.5 Å, F₂ at 2.5 Å, F₂ at 3.0 Å", "on_the_relaxed_bare_face": "each element's outermost atom lies at a depth of 0.0 Å for F and 1.5 Å for Al", "hse06_gap_eV": 10.75, "r2scan_rvv10_gap_without_spin_orbit_coupling_eV": 9.22, "spin_orbit_coupling_included": false, "bare_ionisation_energy_eV": 14.09, "bare_electron_affinity_eV": 3.34}, "film": {"formula": "HoAuSn", "space_group": "F-43m", "lattice_lengths_A": [6.638, 6.638, 6.638], "face": "(110)", "cells_in_the_ending": 1, "outer_planes_before_relaxing": "HoAuSn, HoAuSn at 2.3 Å", "on_the_relaxed_bare_face": "each element's outermost atom lies at a depth of 0.0 Å for Sn, 0.2 Å for Ho and 0.3 Å for Au", "note": "The lattice lengths are the unstrained crystal's, and the bare levels the strained film's.", "hse06_gap_eV": 0.04, "r2scan_rvv10_gap_without_spin_orbit_coupling_eV": 0.12, "spin_orbit_coupling_included": true, "bare_ionisation_energy_eV": 3.99, "bare_electron_affinity_eV": 3.95}, "fit": "1 cell of HoAuSn(110) on 1 of AlF₃(10-14), with [1-10] along [1-210], in 33.2 Å² and 94 atoms; the film is strained by +4.3% and +2.2% in the plane and −2.8% along its normal", "values": {"valence_offset_eV": 7.6, "conduction_offset_eV": -3.11, "work_of_separation_J_per_m2": 1.21, "shortest_distance_across_A": 2.14, "interface_dipole_eV": -2.49, "alignment": "straddling (type I), with the lower conduction edge in HoAuSn and the higher valence edge in HoAuSn"}, "standard_errors": {}, "definitions": {"valence_offset_eV": "The film's valence edge less the substrate's.", "conduction_offset_eV": "The film's conduction edge less the substrate's.", "work_of_separation_J_per_m2": "The energy to part the interface into two relaxed slabs, with the film still strained.", "shortest_distance_across_A": "The shortest distance between an atom of the substrate and one of the film.", "interface_dipole_eV": "How far joining raises the film's levels against the substrate's, from where a common vacuum level puts them."}, "search": ["the learned potential PET-MAD, with D3's dispersion, relaxed 48 placings of 3 pairs of endings, and has a work of separation of 1.17 J/m² for this one", "AlF₃ ends, before relaxing and in one cell of its face, in F₂, Al₂F₂ at 1.5 Å, F₂ at 2.5 Å, F₂ at 3.0 Å", "HoAuSn ends, before relaxing and in one cell of its face, in HoAuSn, HoAuSn at 2.3 Å", "the potential has no spin, and was given Y in place of Ho"], "other_endings": ["in the same DFT with AlF₃ ending in F, F at 0.5 Å, Al₂F₂ at 1.5 Å, F₂ at 2.5 Å (the cut goes through a plane of F₂, and leaves it partly filled, with F), which ranks 0.00 J/m² behind: valence offset +7.61 eV, conduction offset −3.10 eV, dipole −2.50 eV and work of separation 1.21 J/m², with a bare ionisation energy of 14.10 eV for AlF₃ and Ho–F nearest across (its joined cell's furthest atom, of Sn, moved 0.55 Å; less sure, for a rearranged bare slab)", "in the same DFT with AlF₃ ending in F₂, Al₂F₂ at 1.0 Å, F₂ at 2.0 Å, F₂ at 2.5 Å, which ranks 0.17 J/m² behind: valence offset +7.50 eV, conduction offset −3.21 eV, dipole −2.60 eV and work of separation 1.05 J/m², with a bare ionisation energy of 14.09 eV for AlF₃ and Ho–F nearest across (its joined cell's furthest atom, of F, moved 0.90 Å)", "another pair of endings ties with the first, in this ranking or in the potential's alone, so its values could have come first"], "bonding": "shortest distance across 2.14 Å (Ho–F, the film's atom first); contacts within 1.17 times their covalent radii and 0.7 Å of both atoms' shortest: Ho–F 6.0 per nm² at 2.14–2.29 Å, Au–Al 3.0 per nm² at 2.70 Å", "structure": {"cell_A": [[4.795, 0.0, 0.0], [0.0, 6.925, 0.0], [0.0, 0.0, 56.0]], "symbols": "F F Al Al F F F F F F Al Al F F F F F F Al Al F F F F F F Al Al F F F F F F Al Al F F F F F F Al Al F F F F F F Al Al F F F F F F Al Al F F F F Ho Au Sn Ho Au Sn Ho Au Sn Ho Au Sn Ho Au Sn Ho Au Sn Ho Au Sn Ho Au Sn Ho Au Sn Ho Au Sn", "substrate_atoms": 64, "positions_from_the_learned_potential_A": [[1.79, 1.23, 6.77], [2.83, 4.65, 6.7], [2.38, 1.04, 8.29], [2.4, 4.49, 8.28], [2.91, 2.76, 8.41], [1.91, 6.23, 8.41], [0.89, 4.07, 9.14], [3.9, 0.61, 9.14], [1.41, 1.34, 9.75], [3.39, 4.79, 9.72], [0.01, 4.33, 10.7], [4.78, 0.87, 10.71], [0.5, 6.07, 10.73], [4.29, 2.6, 10.74], [3.33, 0.43, 11.67], [1.46, 3.92, 11.68], [3.84, 4.59, 12.21], [0.94, 1.13, 12.22], [2.4, 0.71, 13.2], [2.4, 4.18, 13.2], [2.88, 2.44, 13.2], [1.91, 5.91, 13.2], [0.96, 3.77, 14.2], [3.84, 0.31, 14.2], [1.44, 0.98, 14.7], [3.35, 4.44, 14.7], [4.8, 4.03, 15.69], [4.8, 0.57, 15.69], [0.48, 5.76, 15.69], [4.31, 2.3, 15.69], [3.35, 0.16, 16.69], [1.44, 3.63, 16.69], [3.84, 4.3, 17.19], [0.96, 0.83, 17.19], [2.4, 0.43, 18.19], [2.4, 3.89, 18.19], [2.88, 2.16, 18.19], [1.91, 5.62, 18.19], [0.96, 3.48, 19.18], [3.84, 0.02, 19.18], [1.44, 0.69, 19.69], [3.35, 4.15, 19.69], [4.8, 3.75, 20.68], [4.8, 0.29, 20.68], [0.48, 5.48, 20.68], [4.31, 2.02, 20.68], [3.36, 6.8, 21.69], [1.45, 3.31, 21.67], [3.86, 4.0, 22.23], [0.98, 0.55, 22.21], [2.44, 0.13, 23.21], [2.37, 3.59, 23.13], [2.9, 1.88, 23.23], [1.9, 5.32, 23.19], [0.93, 3.12, 24.18], [3.96, 6.68, 24.13], [1.51, 0.37, 24.77], [3.22, 3.88, 24.71], [4.66, 3.46, 25.54], [0.07, 6.84, 25.78], [0.67, 5.04, 25.66], [4.37, 1.72, 25.71], [4.09, 3.7, 27.19], [3.29, 6.14, 26.32], [0.69, 2.0, 49.12], [3.09, 3.77, 49.13], [0.69, 5.38, 49.3], [3.09, 5.47, 46.89], [0.69, 0.21, 46.86], [3.09, 1.92, 46.89], [0.69, 2.02, 44.57], [3.09, 3.7, 44.57], [0.69, 5.41, 44.57], [3.09, 5.48, 42.29], [0.69, 0.24, 42.29], [3.09, 1.95, 42.28], [0.69, 2.02, 40.01], [3.09, 3.7, 40.01], [0.69, 5.41, 40.0], [3.09, 5.48, 37.72], [0.69, 0.24, 37.73], [3.09, 1.95, 37.72], [0.69, 2.02, 35.44], [3.09, 3.7, 35.44], [0.69, 5.41, 35.44], [3.09, 5.48, 33.16], [0.69, 0.24, 33.16], [3.09, 1.95, 33.16], [0.69, 2.09, 30.94], [3.09, 3.78, 30.81], [0.7, 5.51, 30.78], [3.13, 5.48, 28.36], [0.71, 0.25, 28.47], [3.08, 1.65, 28.92]], "relaxed_positions_A": [[1.79, 1.23, 6.77], [2.83, 4.65, 6.7], [2.38, 1.04, 8.29], [2.4, 4.49, 8.28], [2.91, 2.76, 8.41], [1.91, 6.23, 8.41], [0.89, 4.07, 9.14], [3.9, 0.61, 9.14], [1.41, 1.34, 9.75], [3.39, 4.79, 9.72], [0.01, 4.33, 10.7], [4.78, 0.87, 10.71], [0.5, 6.07, 10.73], [4.29, 2.6, 10.74], [3.33, 0.43, 11.67], [1.46, 3.92, 11.68], [3.84, 4.59, 12.21], [0.94, 1.13, 12.22], [2.4, 0.71, 13.2], [2.4, 4.18, 13.2], [2.88, 2.44, 13.2], [1.91, 5.91, 13.2], [0.96, 3.77, 14.2], [3.84, 0.31, 14.2], [1.44, 0.98, 14.7], [3.35, 4.44, 14.7], [4.8, 4.03, 15.69], [4.8, 0.57, 15.69], [0.48, 5.76, 15.69], [4.31, 2.3, 15.69], [3.35, 0.16, 16.69], [1.44, 3.63, 16.69], [3.84, 4.3, 17.19], [0.96, 0.83, 17.19], [2.4, 0.43, 18.19], [2.4, 3.89, 18.19], [2.88, 2.16, 18.19], [1.91, 5.62, 18.19], [0.96, 3.48, 19.18], [3.84, 0.02, 19.18], [1.44, 0.69, 19.69], [3.35, 4.15, 19.69], [4.8, 3.75, 20.68], [4.8, 0.29, 20.68], [0.48, 5.48, 20.68], [4.31, 2.02, 20.68], [3.36, 6.8, 21.68], [1.44, 3.32, 21.65], [3.85, 4.0, 22.2], [0.99, 0.54, 22.19], [2.45, 0.13, 23.22], [2.36, 3.59, 23.13], [2.89, 1.88, 23.19], [1.91, 5.32, 23.16], [0.92, 3.12, 24.15], [3.97, 6.7, 24.11], [1.51, 0.37, 24.75], [3.23, 3.88, 24.67], [4.66, 3.47, 25.54], [0.1, 6.84, 25.82], [0.68, 5.03, 25.61], [4.4, 1.74, 25.73], [3.99, 3.76, 27.14], [3.29, 6.15, 26.28], [0.69, 2.14, 49.04], [3.09, 3.91, 49.05], [0.69, 5.52, 49.21], [3.09, 5.6, 46.81], [0.69, 0.34, 46.77], [3.08, 2.05, 46.8], [0.69, 2.15, 44.48], [3.09, 3.83, 44.48], [0.69, 5.55, 44.48], [3.09, 5.61, 42.2], [0.69, 0.37, 42.2], [3.09, 2.09, 42.2], [0.69, 2.15, 39.92], [3.09, 3.83, 39.92], [0.69, 5.55, 39.92], [3.09, 5.61, 37.64], [0.69, 0.37, 37.64], [3.09, 2.09, 37.64], [0.69, 2.15, 35.36], [3.09, 3.83, 35.36], [0.69, 5.55, 35.36], [3.09, 5.61, 33.08], [0.69, 0.37, 33.08], [3.09, 2.09, 33.08], [0.68, 2.22, 30.84], [3.08, 3.86, 30.76], [0.71, 5.58, 30.76], [3.15, 5.53, 28.33], [0.73, 0.28, 28.42], [3.07, 1.71, 28.91]], "largest_force_eV_per_A": 0.044}, "notes_on_the_results": {"warnings": ["In the slab of HoAuSn, the elements' potentials have shifted from the bulk's by amounts that differ by 0.38 eV, and their mean places its edges.", "r²SCAN all but closes HoAuSn's gap, so its edges are less sure.", "The joined cell has rearranged, moving an atom of F in AlF₃ by 2.8 Å, and another search could end elsewhere.", "Alone, the slab of AlF₃ has rearranged, moving an atom of F by 2.0 Å. Its bare levels are that slab's, and the work is measured against it."]}, "run_times": ["structure search with the learned potential PET-MAD and D3 (94 atoms): 328 s on 16 vCPUs (Intel Xeon).", "r²SCAN+rVV10 potentials and edges of a bulk crystal in our DFT code, 2 runs (3 to 8 atoms): 5 to 9 s each on 16 vCPUs (AMD EPYC).", "HSE06 band edges of a bulk crystal in our DFT code (8 atoms): 10 s on 16 vCPUs (Intel Xeon).", "HSE06 band edges of a bulk crystal in our DFT code (3 atoms): 20 s on 16 vCPUs (AMD EPYC).", "r²SCAN+rVV10 relaxation of a slab in our DFT code, 7 runs (30 to 94 atoms): 64 to 640 s each on 16 vCPUs (AMD EPYC, Intel Xeon).", "r²SCAN+rVV10 single point of a slab in our DFT code, 7 runs (30 to 94 atoms): 21 to 224 s each on 16 vCPUs (AMD EPYC, Intel Xeon)."]}